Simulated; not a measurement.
{"formula": "Mg4B6O12S", "space_group": "I-43m", "property": "effective masses", "method": {"name": "r²SCAN without spin–orbit coupling or phonons, as the bare bands' conductivity masses, averaged over each edge's carriers at 300 K", "program": "The DFT code and BoltzTraP2 26.3.1", "known_error": "We have no test on bands as narrow as its holes', whose masses depend strongly on the functional, and whose real carriers often hop as small polarons, while in our tests the electrons' masses of 12 semiconductors were 8% off HSE06's."}, "notes": ["The distance to the next band is the least at one k-point, among the states within 0.1 eV of the edge.", "The remaining notes are on the crystal's structure and ground state.", "The gap in r²SCAN is typically 20 to 30% too narrow, by our tests."], "values": {"electron_mass_mₑ": 0.52, "electron_density_of_states_mass_mₑ": 0.51, "effective_density_of_conduction_states_at_300_K_per_cm3": 9.1e+18, "conduction_bottom_at": "Γ", "distance_to_the_next_conduction_band_eV": 2.32, "hole_mass_mₑ": 3.2, "hole_density_of_states_mass_mₑ": 6.2, "effective_density_of_valence_states_at_300_K_per_cm3": 3.8e+20, "valence_top_at": "Γ", "distance_to_the_next_valence_band_eV": 0.0}, "structure": {"cell": {"a": 7.682}, "sites": [["Mg", "8c", 0.1803, 0.1803, 0.1803], ["B", "12d", 0.25, 0.5, 0], ["O", "24g", 0.1451, 0.1451, 0.4303], ["S", "2a", 0, 0, 0]], "relaxed_in": "r²SCAN", "starting_structure": "a guess, made by putting other elements into another crystal's structure, and relaxing or resizing it with learned potentials"}, "ground_state": {"method": "r²SCAN", "program": "dft", "energy_above_hull_meV_per_atom": 0, "magnetic_order": "none"}, "notes_on_the_results": {"notes": ["Three bands meet at the valence top."]}, "run_times": {"this_property": ["r²SCAN single point with band energies, 2 runs (23 atoms, 4×4×4 k-mesh): 25 s (bands at 20 k-points) and 27 s (bands at 33 k-points) on 4 vCPUs (AMD EPYC).", "r²SCAN single point with band energies, 3 runs (23 atoms, 4×4×4 k-mesh): from 13 s (bands at 82 k-points) to 20 s (bands at 320 k-points) on 16 vCPUs (AMD EPYC), summing to 52 s.", "BoltzTraP2, band interpolation and Boltzmann transport (23 atoms, 8 bands, 115 irreducible k-points): 5 s on 4 vCPUs (Intel Xeon).", "Together these used 18 vCPU-minutes."]}}